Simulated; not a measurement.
{"material": "Pnma NiSi(111) on Immm Rb₂PtS₂(011)", "family": "metals on semiconductors and insulators", "design": {"substrate": "Rb2PtS2", "film": "NiSi", "fit": 1}, "method": "One abrupt interface between two stoichiometric slabs in vacuum, at 0 K, with the film strained to the substrate. Indices are on the axes of each space group's standard setting. Each crystal was relaxed beforehand in r²SCAN+rVV10 in VASP. The learned potential PET-MAD ranked its faces and endings, and with D3 chose the arrangement, and but for magnetic metals and some other magnets set the film's thinning and inner displacements and each slab's far face, which DFT holds as they are. r²SCAN+rVV10 in our DFT code (PAW, 480 eV, dipole correction) relaxed up to 6 Å on each side of the interface, and the same atoms of each slab alone, for up to three pairs of endings. The values are those of the pair with the highest work of separation less the cost of its two cuts, which is the potential's less what the bare slabs gain in DFT. Band edges are those of the unstrained bulk crystals in HSE06, plus any spin–orbit shift from r²SCAN in VASP, lined up by the atoms' potentials in each slab's middle, and followed to the interface along any field there.", "check_against_measurements": {"summary": "The barriers were compared with published measurements on 249 pairs, whatever face was measured and with a pair's two barriers related by its measured gap, and were 0.45 eV off for electrons and 0.53 for holes (root mean square), with the largest misses on wide gaps. Their differences between two substrates under one metal beat predicting none, though for electrons only narrowly without the gaps of over 5 eV, but those between two metals on one substrate didn't: they were 0.44 eV off against 0.38, though 70% of those measured at 0.2 eV or more had the right sign. The works were compared with those of 62 pairs, mostly from liquid drops on ceramics or glass and then raised by 28% (the median by which the solid metals' calculated surface energies exceed their liquids' measured surface tensions), and were 0.76 J/m² too high on average, most of all on nitrides, SiC and diamond, and their differences were worse than predicting none (1.04 against 0.54 J/m²). The dipole is unchecked. Where two metals' barriers were calculated to differ by 0.65 eV or more, the measured difference was typically a third of that, so a ranking of metals is the calculation's, and may not hold in real contacts. The 25 electron barriers that were calculated at 0.6 eV or less, with 1.5 eV or more for holes, were 0.5 eV too low on average. About a fifth of the library was added after this comparison: most of its magnets, ordered alloys and semimetals, every crystal of over 24 atoms, and those with Pr, Nd or a noble gas. Eleven electron barriers with those metals, seven of them Cr's, were then 0.77 eV off, or 0.43 without Cr on BN, which was 2.2 eV too low. Three more were stopped unfinished.", "properties": {"electron barrier": {"bar": "missed, with an error in a change of substrate of 0.63 eV, against a bar of 0.40 and 1.31 for predicting no change", "least_change_taken_as_resolved": "0.65 eV"}, "hole barrier": {"bar": "missed, with an error in a change of substrate of 0.80 eV, against a bar of 0.40 and 1.71 for predicting no change", "least_change_taken_as_resolved": "0.8 eV"}}, "failed": {"a barrier's change between two metals on one substrate": "an error of 0.44 eV, against a bar of 0.40 and 0.38 for predicting no change", "work of separation": "an error in a change of 1.04 J/m², against a bar of 0.45 and 0.54 for predicting no change"}}, "known_limit": "Against measurements of liquid metals on crystals with a gap, this method's works of separation did worse than predicting no change. They are those of ideal, clean faces, and can be many times the measured ones, above all on diamond, SiC and nitrides. Our DFT code often warns that a k-mesh, which is shifted off Γ, lacks the crystal's symmetry. For 107 bulk crystals with that warning, the HSE06 gaps were within 0.1 eV of VASP's. Its effect on the slabs is untested.", "warnings": ["Nothing tests how far the two crystals would react in time, or whether this interface could be grown. Other faces, endings or oxygen contents can give very different values."], "substrate": {"formula": "Rb2PtS2", "space_group": "Immm", "lattice_lengths_A": [3.641, 7.262, 9.792], "face": "(011)", "cells_in_the_ending": 1, "outer_planes_before_relaxing": "Rb, S at 0.6 Å, Pt at 1.8 Å", "on_the_relaxed_bare_face": "each element's outermost atom lies at a depth of 0.0 Å for Rb, 0.4 Å for S and 1.7 Å for Pt", "hse06_gap_eV": 2.41, "r2scan_rvv10_gap_without_spin_orbit_coupling_eV": 1.5, "spin_orbit_coupling_included": true, "bare_ionisation_energy_eV": 3.26, "bare_electron_affinity_eV": 0.85}, "film": {"formula": "NiSi", "space_group": "Pnma", "lattice_lengths_A": [5.109, 3.329, 5.567], "face": "(111)", "cells_in_the_ending": 1, "outer_planes_before_relaxing": "Ni₂, NiSi at 1.1 Å, NiSi₂ at 1.4 Å, Si at 1.8 Å", "on_the_relaxed_bare_face": "each element's outermost atom lies at a depth of 0.0 Å for Ni and 0.7 Å for Si", "note": "The lattice lengths are the unstrained crystal's, and the bare levels the strained film's.", "bare_work_function_eV": 4.5}, "fit": "3 cells of NiSi(111) on 5 of Rb₂PtS₂(011), with [01-1] along [11-1], in 111.0 Å² and 220 atoms; the film is strained by −0.5% and −2.1% in the plane and +0.9% along its normal", "values": {"electron_barrier_eV": 0.75, "hole_barrier_eV": 1.66, "work_of_separation_J_per_m2": 1.04, "shortest_distance_across_A": 2.23, "interface_dipole_eV": 2.9}, "standard_errors": {"work_of_separation_J_per_m2": 0.06, "electron_barrier_eV": 0.17, "hole_barrier_eV": 0.17, "interface_dipole_eV": 0.04, "shortest_distance_across_A": 0.01}, "definitions": {"electron_barrier_eV": "The substrate's conduction edge less the Fermi level.", "hole_barrier_eV": "The Fermi level less the substrate's valence edge.", "work_of_separation_J_per_m2": "The energy to part the interface into two relaxed slabs, with the film still strained.", "shortest_distance_across_A": "The shortest distance between an atom of the substrate and one of the film.", "interface_dipole_eV": "How far joining raises the film's levels against the substrate's, from where a common vacuum level puts them.", "standard_errors": "Rough allowances for tied endings, a field in a slab, charge in r²SCAN's bands or a semimetal's gap on the k-mesh. They aren't statistical, and leave out the method's own error."}, "search": ["the learned potential PET-MAD, with D3's dispersion, relaxed 48 placings of 3 pairs of endings, and has a work of separation of 1.24 J/m² for this one", "Rb₂PtS₂ ends, before relaxing and in one cell of its face, in Rb, S at 0.6 Å, Pt at 1.8 Å", "NiSi ends, before relaxing and in one cell of its face, in Ni₂, NiSi at 1.1 Å, NiSi₂ at 1.4 Å, Si at 1.8 Å"], "other_endings": ["in the same DFT with NiSi ending in Ni, NiSi at 0.8 Å, NiSi₂ at 1.2 Å, Si at 1.5 Å (the cut goes through a plane of Ni₂, and leaves it partly filled, with Ni), which ranks 0.02 J/m² behind: electron barrier 1.08 eV, hole barrier 1.33 eV, dipole +2.83 eV and work of separation 0.91 J/m², with a bare work function of 4.76 eV for NiSi and Ni–S nearest across (its joined cell's furthest atom, of Ni, moved 0.45 Å)", "in the same DFT with NiSi ending in NiSi, NiSi₂ at 0.4 Å, Si at 0.8 Å, Ni₂ at 1.6 Å, which ranks 0.53 J/m² behind: electron barrier 0.76 eV, hole barrier 1.65 eV, dipole +3.25 eV and work of separation 0.52 J/m², with a bare work function of 4.86 eV for NiSi and Si–S nearest across (its joined cell's furthest atom, of Rb, moved 0.65 Å)", "another pair of endings ties with the first, in this ranking or in the potential's alone, so its values could have come first"], "bonding": "shortest distance across 2.23 Å (Ni–S, the film's atom first); contacts within 1.17 times their covalent radii and 0.7 Å of both atoms' shortest: Ni–S 5.4 per nm² at 2.23–2.48 Å, Ni–Rb 4.5 per nm² at 3.17–3.80 Å, Si–Rb 8.1 per nm² at 3.29–3.66 Å", "structure": {"cell_A": [[1.821, 6.095, 0.0], [-16.387, 6.095, 0.0], [0.0, 0.0, 48.0]], "symbols": "Rb S Pt S Rb Rb S Pt S Rb Rb S Pt S Rb Rb S Pt S Rb Rb S Pt S Rb Rb S Pt S Rb Rb S Pt S Rb Rb S Pt S Rb Rb S Pt S Rb Rb S Pt S Rb Rb S Pt S Rb Rb S Pt S Rb Rb S Pt S Rb Rb S Pt S Rb Rb S Pt S Rb Rb S Pt S Rb Rb S Pt S Rb Rb S Pt S Rb Rb S Pt S Rb Rb S Pt S Rb Si Ni Si Si Ni Si Ni Ni Si Ni Si Si Ni Si Ni Ni Si Ni Si Si Ni Si Ni Ni Si Ni Si Si Ni Si Ni Ni Si Ni Si Si Ni Si Ni Ni Si Ni Si Si Ni Si Ni Ni Si Ni Si Si Ni Si Ni Ni Si Ni Si Si Ni Si Ni Ni Si Ni Si Si Ni Si Ni Ni Si Ni Si Si Ni Si Ni Ni Si Ni Si Si Ni Si Ni Ni Si Ni Si Si Ni Si Ni Ni Si Ni Si Si Ni Si Ni Ni Si Ni Si Si Ni Si Ni Ni Si Ni Si Si Ni Si Ni Ni", "substrate_atoms": 100, "positions_from_the_learned_potential_A": [[-12.75, 7.76, 6.95], [-10.93, 10.48, 7.45], [-12.75, 11.38, 8.69], [-12.75, 6.22, 9.89], [-10.93, 8.98, 10.51], [-14.57, 5.96, 12.71], [-12.75, 8.72, 13.29], [-10.92, 9.63, 14.51], [-12.75, 10.54, 15.74], [-12.75, 7.21, 16.31], [-10.92, 10.29, 18.55], [-10.92, 6.96, 19.12], [-12.75, 7.86, 20.34], [-10.92, 8.77, 21.57], [-14.57, 5.44, 22.14], [-12.71, 8.54, 24.37], [-12.65, 5.32, 24.98], [-10.92, 6.1, 26.42], [-12.9, 6.88, 27.58], [-10.77, 9.49, 27.71], [-9.11, 7.76, 6.95], [-9.11, 4.38, 7.45], [-10.93, 5.28, 8.69], [-9.11, 6.22, 9.89], [-7.29, 8.98, 10.51], [-10.92, 5.96, 12.71], [-9.1, 8.72, 13.29], [-9.1, 3.54, 14.51], [-10.92, 4.45, 15.74], [-9.1, 7.21, 16.31], [-9.1, 4.19, 18.55], [-7.28, 6.96, 19.12], [-9.1, 7.86, 20.34], [-7.28, 8.77, 21.57], [-10.92, 5.44, 22.14], [-9.12, 8.56, 24.26], [-9.16, 5.4, 24.97], [-7.27, 6.01, 26.28], [-8.94, 6.68, 27.78], [-7.19, 9.36, 27.31], [-5.46, 7.76, 6.95], [-5.47, 4.38, 7.45], [-7.29, 5.28, 8.69], [-5.47, 6.22, 9.89], [-5.47, 2.89, 10.51], [-7.28, 5.96, 12.71], [-5.46, 8.72, 13.29], [-5.46, 3.54, 14.51], [-7.28, 4.45, 15.74], [-5.46, 7.21, 16.31], [-5.46, 4.19, 18.55], [-3.64, 6.96, 19.12], [-5.46, 7.86, 20.34], [-5.46, 2.68, 21.57], [-7.28, 5.44, 22.14], [-5.45, 8.49, 24.27], [-5.44, 5.26, 24.93], [-3.63, 5.92, 26.37], [-5.46, 6.73, 27.6], [-5.5, 3.38, 27.67], [-0.0, 1.67, 6.95], [-14.57, 10.48, 7.45], [-0.01, 5.28, 8.69], [-0.01, 0.12, 9.89], [-14.57, 8.98, 10.51], [-0.0, 5.96, 12.71], [0.0, 2.63, 13.29], [-14.57, 9.63, 14.51], [0.0, 4.45, 15.74], [0.0, 1.11, 16.31], [-14.57, 10.29, 18.55], [-14.57, 6.96, 19.12], [-0.0, 1.77, 20.34], [-14.57, 8.77, 21.57], [0.0, 5.44, 22.14], [0.01, 2.32, 24.21], [-14.61, 11.29, 24.91], [-14.59, 5.88, 26.27], [0.04, 0.25, 27.75], [-14.91, 9.24, 27.43], [-3.64, 1.67, 6.95], [-1.83, 4.38, 7.45], [-3.65, 5.28, 8.69], [-1.83, 6.22, 9.89], [-1.82, 2.89, 10.51], [-3.64, 5.96, 12.71], [-3.64, 2.63, 13.29], [-1.82, 3.54, 14.51], [-3.64, 4.45, 15.74], [-1.82, 7.21, 16.31], [-1.82, 4.19, 18.55], [-1.82, 0.86, 19.12], [-3.64, 1.77, 20.34], [-1.82, 2.68, 21.57], [-3.64, 5.44, 22.14], [-3.66, 2.34, 24.29], [-1.83, 5.18, 24.97], [-0.0, 5.8, 26.38], [-1.84, 6.43, 27.8], [-1.8, 3.01, 27.49], [-10.27, 5.39, 41.05], [-10.1, 9.98, 40.83], [-8.5, 8.32, 40.84], [-8.02, 3.02, 40.8], [-10.72, 7.53, 40.55], [-6.49, 6.13, 40.39], [-8.66, 6.34, 39.67], [-9.64, 3.93, 39.35], [-10.09, 10.3, 38.63], [-5.72, 8.79, 38.42], [-10.38, 7.02, 38.31], [-7.98, 8.06, 38.23], [-6.56, 6.33, 38.02], [-8.27, 4.85, 37.85], [-10.51, 5.08, 37.1], [-9.67, 8.76, 36.86], [-7.66, 2.93, 36.14], [-7.55, 7.53, 35.92], [-12.21, 5.8, 35.77], [-9.8, 6.81, 35.7], [-8.39, 5.07, 35.56], [-8.28, 9.68, 35.33], [-10.52, 9.94, 34.64], [-11.51, 7.52, 34.38], [-7.63, 7.78, 33.61], [-9.34, 6.27, 33.46], [-7.93, 4.53, 33.21], [-11.57, 5.56, 33.24], [-10.19, 3.81, 33.03], [-10.09, 8.43, 32.94], [-6.28, 8.69, 32.02], [-7.19, 6.29, 31.82], [-9.46, 6.62, 31.22], [-11.23, 5.16, 30.98], [-7.93, 9.59, 30.63], [-7.33, 4.35, 30.61], [-10.11, 8.85, 30.77], [-11.7, 7.3, 30.47], [-8.01, 7.55, 29.79], [-9.02, 5.28, 29.49], [-14.52, 11.48, 41.05], [0.22, 3.88, 40.83], [-14.57, 8.32, 40.84], [-12.26, 9.12, 40.8], [-0.4, 1.43, 40.55], [-12.56, 6.13, 40.39], [-14.73, 6.34, 39.67], [-13.89, 10.02, 39.35], [0.23, 4.21, 38.63], [-11.79, 8.79, 38.42], [-0.06, 0.93, 38.31], [-14.05, 8.06, 38.23], [-12.63, 6.33, 38.02], [-12.52, 10.94, 37.85], [-14.75, 11.18, 37.1], [0.65, 2.67, 36.86], [-11.91, 9.02, 36.14], [-13.62, 7.53, 35.92], [-0.07, 5.8, 35.77], [-15.87, 6.81, 35.7], [-12.63, 11.17, 35.56], [-14.35, 9.68, 35.33], [-0.2, 3.84, 34.63], [-1.19, 1.43, 34.36], [-13.74, 7.82, 33.66], [-15.45, 6.31, 33.41], [-12.19, 10.71, 33.27], [0.54, 5.55, 33.21], [-14.44, 9.91, 33.03], [0.2, 2.35, 32.86], [-12.32, 8.78, 32.15], [-13.24, 6.36, 31.96], [-15.45, 6.6, 31.08], [0.98, 5.09, 30.97], [-13.94, 9.43, 30.61], [-11.65, 10.57, 30.68], [0.25, 2.67, 30.67], [-1.43, 1.12, 30.37], [-13.73, 7.28, 29.67], [-13.38, 11.27, 29.35], [-4.2, 5.39, 41.05], [-5.85, 3.88, 40.83], [-4.26, 2.22, 40.84], [-1.95, 3.02, 40.8], [-4.65, 7.53, 40.55], [-0.42, 6.13, 40.39], [-2.59, 6.34, 39.67], [-3.57, 3.93, 39.35], [-5.84, 4.21, 38.63], [-1.47, 2.69, 38.42], [-4.31, 7.02, 38.31], [-3.73, 1.96, 38.23], [-0.49, 6.33, 38.02], [-2.2, 4.85, 37.85], [-4.44, 5.08, 37.1], [-5.42, 2.67, 36.86], [-1.59, 2.93, 36.14], [-3.3, 1.44, 35.92], [-6.14, 5.8, 35.77], [-3.73, 6.81, 35.7], [-2.32, 5.07, 35.56], [-4.03, 3.58, 35.33], [-6.27, 3.85, 34.62], [-5.43, 7.52, 34.36], [-3.42, 1.7, 33.63], [-3.31, 6.29, 33.41], [-1.89, 4.56, 33.25], [-5.54, 5.57, 33.18], [-4.13, 3.82, 33.03], [-5.87, 2.35, 32.86], [-2.04, 2.62, 32.08], [-1.13, 6.31, 31.91], [-3.42, 6.6, 31.11], [-5.12, 5.09, 30.92], [-3.65, 3.43, 30.59], [-1.22, 4.38, 30.69], [-5.88, 2.63, 30.64], [-5.74, 7.16, 30.09], [-3.6, 1.36, 29.77], [-2.84, 5.23, 29.42]], "relaxed_positions_A": [[-12.75, 7.76, 6.95], [-10.93, 10.48, 7.45], [-12.75, 11.38, 8.69], [-12.75, 6.22, 9.89], [-10.93, 8.98, 10.51], [-14.57, 5.96, 12.71], [-12.75, 8.72, 13.29], [-10.92, 9.63, 14.51], [-12.75, 10.54, 15.74], [-12.75, 7.21, 16.31], [-10.92, 10.29, 18.55], [-10.92, 6.96, 19.12], [-12.75, 7.86, 20.34], [-10.92, 8.77, 21.57], [-14.57, 5.44, 22.14], [-12.71, 8.54, 24.42], [-12.64, 5.3, 24.9], [-10.9, 6.08, 26.35], [-12.9, 6.87, 27.52], [-10.82, 9.5, 27.69], [-9.11, 7.76, 6.95], [-9.11, 4.38, 7.45], [-10.93, 5.28, 8.69], [-9.11, 6.22, 9.89], [-7.29, 8.98, 10.51], [-10.92, 5.96, 12.71], [-9.1, 8.72, 13.29], [-9.1, 3.54, 14.51], [-10.92, 4.45, 15.74], [-9.1, 7.21, 16.31], [-9.1, 4.19, 18.55], [-7.28, 6.96, 19.12], [-9.1, 7.86, 20.34], [-7.28, 8.77, 21.57], [-10.92, 5.44, 22.14], [-9.12, 8.53, 24.32], [-9.15, 5.33, 24.92], [-7.27, 6.0, 26.21], [-8.95, 6.65, 27.73], [-7.18, 9.35, 27.32], [-5.46, 7.76, 6.95], [-5.47, 4.38, 7.45], [-7.29, 5.28, 8.69], [-5.47, 6.22, 9.89], [-5.47, 2.89, 10.51], [-7.28, 5.96, 12.71], [-5.46, 8.72, 13.29], [-5.46, 3.54, 14.51], [-7.28, 4.45, 15.74], [-5.46, 7.21, 16.31], [-5.46, 4.19, 18.55], [-3.64, 6.96, 19.12], [-5.46, 7.86, 20.34], [-5.46, 2.68, 21.57], [-7.28, 5.44, 22.14], [-5.45, 8.48, 24.33], [-5.45, 5.23, 24.84], [-3.63, 5.92, 26.24], [-5.44, 6.74, 27.49], [-5.46, 3.4, 27.65], [-0.0, 1.67, 6.95], [-14.57, 10.48, 7.45], [-0.01, 5.28, 8.69], [-0.01, 0.12, 9.89], [-14.57, 8.98, 10.51], [0.0, 5.96, 12.71], [0.0, 2.63, 13.29], [-14.57, 9.63, 14.51], [0.0, 4.45, 15.74], [0.0, 1.11, 16.31], [-14.57, 10.29, 18.55], [-14.57, 6.96, 19.12], [0.0, 1.77, 20.34], [-14.57, 8.77, 21.57], [0.0, 5.44, 22.14], [0.01, 2.29, 24.28], [-14.62, 11.24, 24.88], [-14.58, 5.9, 26.17], [0.09, 0.26, 27.69], [-14.9, 9.25, 27.47], [-3.64, 1.67, 6.95], [-1.83, 4.38, 7.45], [-3.65, 5.28, 8.69], [-1.83, 6.22, 9.89], [-1.82, 2.89, 10.51], [-3.64, 5.96, 12.71], [-3.64, 2.63, 13.29], [-1.82, 3.54, 14.51], [-3.64, 4.45, 15.74], [-1.82, 7.21, 16.31], [-1.82, 4.19, 18.55], [-1.82, 0.86, 19.12], [-3.64, 1.77, 20.34], [-1.82, 2.68, 21.57], [-3.64, 5.44, 22.14], [-3.66, 2.33, 24.36], [-1.8, 5.14, 24.91], [-0.0, 5.79, 26.34], [-1.87, 6.44, 27.75], [-1.78, 3.01, 27.5], [-10.25, 5.4, 41.1], [-10.09, 9.99, 40.88], [-8.49, 8.33, 40.89], [-8.0, 3.04, 40.85], [-10.71, 7.54, 40.6], [-6.48, 6.14, 40.44], [-8.64, 6.35, 39.73], [-9.63, 3.94, 39.4], [-10.07, 10.31, 38.68], [-5.7, 8.8, 38.47], [-10.37, 7.03, 38.36], [-7.96, 8.07, 38.28], [-6.55, 6.34, 38.07], [-8.26, 4.86, 37.91], [-10.49, 5.1, 37.15], [-9.66, 8.78, 36.91], [-7.65, 2.94, 36.19], [-7.54, 7.55, 35.97], [-12.19, 5.82, 35.83], [-9.78, 6.82, 35.75], [-8.37, 5.09, 35.61], [-8.26, 9.69, 35.39], [-10.51, 9.96, 34.69], [-11.51, 7.54, 34.43], [-7.63, 7.81, 33.66], [-9.34, 6.3, 33.5], [-7.94, 4.57, 33.26], [-11.57, 5.58, 33.27], [-10.19, 3.83, 33.07], [-10.09, 8.45, 32.97], [-6.28, 8.73, 32.07], [-7.2, 6.31, 31.88], [-9.46, 6.66, 31.25], [-11.24, 5.19, 31.02], [-7.94, 9.61, 30.65], [-7.34, 4.39, 30.6], [-10.12, 8.88, 30.82], [-11.69, 7.32, 30.49], [-7.98, 7.55, 29.83], [-9.05, 5.32, 29.52], [-14.5, 11.5, 41.1], [0.23, 3.9, 40.88], [-14.56, 8.33, 40.89], [-12.25, 9.13, 40.85], [-0.39, 1.45, 40.6], [-12.55, 6.14, 40.44], [-14.71, 6.35, 39.73], [-13.88, 10.03, 39.4], [0.24, 4.22, 38.68], [-11.77, 8.8, 38.47], [-0.05, 0.94, 38.36], [-14.03, 8.07, 38.28], [-12.62, 6.34, 38.07], [-12.5, 10.95, 37.91], [-14.74, 11.19, 37.15], [0.66, 2.68, 36.91], [-11.9, 9.04, 36.19], [-13.61, 7.55, 35.97], [-0.06, 5.82, 35.83], [-15.85, 6.82, 35.75], [-12.62, 11.18, 35.61], [-14.33, 9.69, 35.39], [-0.19, 3.86, 34.67], [-1.17, 1.44, 34.41], [-13.74, 7.84, 33.7], [-15.44, 6.32, 33.44], [-12.19, 10.72, 33.31], [0.55, 5.58, 33.23], [-14.44, 9.92, 33.06], [0.21, 2.36, 32.9], [-12.34, 8.79, 32.17], [-13.26, 6.38, 31.99], [-15.47, 6.65, 31.09], [0.95, 5.11, 31.01], [-13.97, 9.44, 30.62], [-11.64, 10.59, 30.7], [0.21, 2.71, 30.72], [-1.45, 1.15, 30.4], [-13.72, 7.27, 29.69], [-13.38, 11.29, 29.41], [-4.19, 5.4, 41.1], [-5.84, 3.9, 40.88], [-4.24, 2.23, 40.89], [-1.93, 3.04, 40.85], [-4.64, 7.54, 40.6], [-0.41, 6.14, 40.44], [-2.57, 6.35, 39.73], [-3.56, 3.94, 39.4], [-5.82, 4.22, 38.68], [-1.46, 2.71, 38.47], [-4.3, 7.03, 38.36], [-3.72, 1.97, 38.28], [-0.48, 6.34, 38.07], [-2.19, 4.86, 37.91], [-4.42, 5.1, 37.15], [-5.41, 2.68, 36.91], [-1.58, 2.94, 36.19], [-3.29, 1.45, 35.97], [-6.12, 5.82, 35.83], [-3.71, 6.82, 35.75], [-2.3, 5.09, 35.61], [-4.02, 3.6, 35.39], [-6.26, 3.86, 34.67], [-5.42, 7.53, 34.41], [-3.43, 1.72, 33.68], [-3.31, 6.31, 33.45], [-1.89, 4.59, 33.29], [-5.53, 5.58, 33.21], [-4.14, 3.83, 33.06], [-5.87, 2.36, 32.9], [-2.04, 2.65, 32.14], [-1.15, 6.33, 31.95], [-3.41, 6.64, 31.13], [-5.13, 5.14, 30.95], [-3.66, 3.44, 30.61], [-1.25, 4.4, 30.69], [-5.89, 2.69, 30.71], [-5.75, 7.22, 30.18], [-3.62, 1.36, 29.77], [-2.88, 5.25, 29.44]], "largest_force_eV_per_A": 0.016}, "run_times": ["structure search with the learned potential PET-MAD and D3 (220 atoms): 435 s on 16 vCPUs (AMD EPYC).", "r²SCAN+rVV10 potentials and edges of a bulk crystal in our DFT code (5 atoms): 21 s on 16 vCPUs (Intel Xeon).", "HSE06 band edges of a bulk crystal in our DFT code (5 atoms): 13 s on 16 vCPUs (AMD EPYC).", "r²SCAN+rVV10 relaxation of a slab in our DFT code, 7 runs (100 to 220 atoms): 172 to 1,789 s each on 16 vCPUs (AMD EPYC, Intel Xeon).", "r²SCAN+rVV10 single point of a slab in our DFT code, 3 runs (220 atoms): 475 to 506 s each on 60 vCPUs (Intel Xeon).", "r²SCAN+rVV10 single point of a slab in our DFT code, 4 runs (100 to 120 atoms): 155 to 202 s each on 16 vCPUs (Intel Xeon)."]}